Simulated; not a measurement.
{"formula": "K2Gd4Cu4S9", "space_group": "C2/m", "property": "magnetic ordering temperature, exchange couplings and magnons", "method": {"name": "r²SCAN fit to collinear orders' energies, with a classical Monte Carlo", "program": "The DFT code and UppASD 6.0.2", "known_error": "Our tests had too few crystals with such spins to give its error."}, "notes": ["These values belong to the calculated collinear order, which may well not be the real one, and another order would have others.", "The couplings are from the energies of collinear orders, with the relaxed crystal held. 22 runs were made, in cells of up to 38 atoms. The k-meshes have 12 to 36 points.", "The model leaves out anisotropy, which can hold a collinear order against a small gain.", "The Curie–Weiss temperature is much rougher than an ordering temperature, and can have the wrong sign where couplings compete.", "A coupling's neighbours are the number of such pairs that an atom of its first site has, on average.", "With the same couplings, quantum spins S would have mean-field and Curie–Weiss temperatures (S + 1)/S times as large as these classical ones.", "The model leaves out the spins' dipolar energy, which matters where they order at a few kelvin.", "An element's sites are numbered as they come in the structure.", "The remaining notes are on the crystal's structure and ground state.", "r²SCAN can choose the wrong magnetic order, or give one to a crystal that really has none."], "caution": "Some of these results are doubtful; see the notes after them.", "values": {"neel_temperature_K": null, "mean_field_temperature_K": null, "curie_weiss_temperature_K": -15, "model_keeps_the_order": false, "magnon_bandwidth_meV": null, "mean_spins_with_what_they_induce_μB": {"Gd1": 7.0, "Gd2": 7.0}, "chief_couplings": [{"pair": "Gd1–Gd1", "distance_Å": 3.97, "neighbours": 2, "spins": "parallel", "J_meV": -0.56}, {"pair": "Gd1–Gd1", "distance_Å": 4.04, "neighbours": 2, "spins": "opposed", "J_meV": -0.99}, {"pair": "Gd1–Gd1", "distance_Å": 6.18, "neighbours": 1, "spins": "opposed", "J_meV": 0.05}, {"pair": "Gd2–Gd2", "distance_Å": 3.97, "neighbours": 2, "spins": "parallel", "J_meV": -0.1}, {"pair": "Gd2–Gd2", "distance_Å": 4.03, "neighbours": 1, "spins": "opposed", "J_meV": -0.07}, {"pair": "Gd2–Gd2", "distance_Å": 4.1, "neighbours": 2, "spins": "opposed", "J_meV": -1.07}, {"pair": "Gd2–Gd2", "distance_Å": 5.65, "neighbours": 2, "spins": "opposed", "J_meV": -0.56}, {"pair": "Gd1–Gd2", "distance_Å": 5.15, "neighbours": 1, "spins": "opposed", "J_meV": -0.37}, {"pair": "Gd1–Gd2", "distance_Å": 6.5, "neighbours": 2, "spins": "opposed", "J_meV": -0.06}, {"pair": "Gd1–Gd2", "distance_Å": 7.88, "neighbours": 2, "spins": "parallel", "J_meV": -0.03}]}, "structure": {"cell": {"a": 13.771, "b": 3.967, "c": 16, "beta": 109.73}, "sites": [["K", "4i", 0.0272, 0, 0.7687], ["Gd", "4i", 0.234, 0, 0.6047], ["Gd", "4i", 0.345, 0, 0.9463], ["Cu", "4i", 0.2465, 0, 0.2281], ["Cu", "4i", 0.4325, 0, 0.5397], ["S", "2a", 0, 0, 0], ["S", "4i", 0.1347, 0, 0.4249], ["S", "4i", 0.3016, 0, 0.1052], ["S", "4i", 0.3476, 0, 0.7788], ["S", "4i", 0.3908, 0, 0.3733]], "relaxed_in": "r²SCAN", "starting_structure": "a guess, made by putting other elements into another crystal's structure, and relaxing or resizing it with learned potentials"}, "ground_state": {"method": "r²SCAN", "program": "dft", "energy_above_hull_meV_per_atom": 7, "magnetic_order": "antiferromagnetic"}, "notes_on_the_results": {"notes": ["They are fitted to E = −Σ J e·e over pairs of unit vectors, so a positive J favours parallel spins. There are 14 couplings, out to 7.9 Å, which take in those of longer bonds. Of the couplings, 4 are too small to tell from none, and taken as none. The fit has no separate term for 2 bonds within that reach, the shortest at 6.92 Å, so their couplings are either missing or taken in by others. The model lacks a coupling between spins two steps apart along a row of neighbours, at 7.9 Å, which no order in a merely doubled cell can show. The fit misses the energies by 0.01 meV per spin, where those energies span 3.1 meV per spin.", "All of one atom's couplings add up to: Gd1 +1.26, Gd2 +3.57 meV. In such a sum each counts as positive where it favours this order. In the model, parallel spins lie 3.1 meV per spin above this order, with the structure held.", "Cooled in UppASD, the model ends in a spiral or canted state, 0.04 meV per spin below this order. That gain is 3.6% of the cooled state's energy. In that state the Gd1–Gd1 pairs at 3.97 Å that are parallel in this order have a mean cosine of −0.16, and the Gd1–Gd1 pairs at 4.04 Å that are opposed in this order have a mean cosine of −0.60.", "In a classical Monte Carlo (UppASD) the cooled state orders at 6.8 K, against 12 K in mean field. Since that state isn't the collinear order that was calculated, neither of its temperatures is given as a value.", "The remaining notes are on the crystal's structure and ground state.", "At its size, the gap in r²SCAN is typically 20 to 40% too narrow, by our tests, and can be under half the real one."]}, "run_times": {"this_property": ["r²SCAN single point, 22 runs (spin-polarised): from 6 s (19 atoms, 36 k-points) to 50 s (38 atoms, 18 k-points) on 16 vCPUs, summing to 7.5 min.", "UppASD, classical Heisenberg Monte Carlo temperature scan with the model's ground state (4 spins and 22 couplings per cell, supercells of some thousands of spins): 28 s on 16 vCPUs (Intel Xeon).", "Together these used 2.1 vCPU-hours."]}}